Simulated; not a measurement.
{"material": "Pn-3m Ag₂O(110) on Pbam PbZrO₃(100)", "family": "junctions of semiconductors and insulators", "design": {"substrate": "PbZrO3", "film": "Ag2O", "fit": 1}, "method": "One abrupt interface between two stoichiometric slabs in vacuum, at 0 K, with the film strained to the substrate. Indices are on the axes of each space group's standard setting. Each crystal was relaxed beforehand in r²SCAN+rVV10 in VASP. The learned potential PET-MAD ranked its faces and endings, and with D3 chose the arrangement, and but for magnetic metals and some other magnets set the film's thinning and inner displacements and each slab's far face, which DFT holds as they are. r²SCAN+rVV10 in our DFT code (PAW, 480 eV, dipole correction) relaxed up to 6 Å on each side of the interface, and the same atoms of each slab alone, for up to three pairs of endings. The values are those of the pair with the highest work of separation less the cost of its two cuts, which is the potential's less what the bare slabs gain in DFT. Band edges are those of the unstrained bulk crystals in HSE06, plus any spin–orbit shift from r²SCAN in VASP, lined up by the atoms' potentials in each slab's middle, and followed to the interface along any field there.", "check_against_measurements": {"summary": "The valence offsets were compared with published measurements on 103 pairs, whatever face was measured, and the conduction offsets on 40, many of them derived from measured gaps. They were 0.91 and 0.93 eV off (root mean square). Half of the valence offsets were within 0.38 eV, but 19 missed by over 1 eV, and the worst by 3.9 eV. Sorted afterwards, those with a face that is said to be made neutral by a partly filled plane, or with a warning of a field, did no better than predicting no change, and those with a gap of over 6 eV were about 1.2 eV off. The work and the dipole are unchecked. About a fifth of the library was added after this comparison: most of its magnets, ordered alloys and semimetals, every crystal of over 24 atoms, and those with Pr, Nd or a noble gas.", "properties": {"valence offset": {"bar": "missed, with a mean error in a change of 0.92 eV, against a bar of 0.35 and 1.76 for predicting no change", "least_change_taken_as_resolved": "0.95 eV"}, "conduction offset": {"bar": "missed, with a mean error in a change of 0.70 eV, against a bar of 0.35 and 1.42 for predicting no change", "least_change_taken_as_resolved": "0.95 eV"}}}, "warnings": ["Only those faces of PbZrO₃ that have small cells were tried, so it may have one of lower energy.", "Nothing tests how far the two crystals would react in time, or whether this interface could be grown. Other faces, endings or oxygen contents can give very different values."], "caution": "Some of these results are doubtful; see the notes after them.", "substrate": {"formula": "PbZrO3", "space_group": "Pbam", "lattice_lengths_A": [5.88, 11.804, 8.193], "face": "(100)", "cells_in_the_ending": 1, "outer_planes_before_relaxing": "O₂, Pb₂Zr₂ at 0.4 Å, O₆ at 1.7 Å, O₂ at 1.9 Å (the cut goes through a plane of Pb₃Zr₄O₃, and leaves it partly filled, with Pb₂Zr₂O)", "on_the_relaxed_bare_face": "each element's outermost atom lies at a depth of 0.0 Å for O, 0.6 Å for Zr and 0.8 Å for Pb", "hse06_gap_eV": 3.53, "r2scan_rvv10_gap_without_spin_orbit_coupling_eV": 3.12, "spin_orbit_coupling_included": true, "bare_ionisation_energy_eV": 5.63, "bare_electron_affinity_eV": 2.1}, "film": {"formula": "Ag2O", "space_group": "Pn-3m", "lattice_lengths_A": [4.729, 4.729, 4.729], "face": "(110)", "cells_in_the_ending": 1, "outer_planes_before_relaxing": "Ag, Ag₂O₂ at 1.7 Å (the cut goes through a plane of Ag₂, and leaves it partly filled, with Ag)", "on_the_relaxed_bare_face": "each element's outermost atom lies at a depth of 0.0 Å for Ag and 0.4 Å for O", "note": "The lattice lengths are the unstrained crystal's, and the bare levels the strained film's.", "hse06_gap_eV": 1.03, "r2scan_rvv10_gap_without_spin_orbit_coupling_eV": 0.24, "spin_orbit_coupling_included": true, "bare_ionisation_energy_eV": 5.44, "bare_electron_affinity_eV": 4.41}, "fit": "3 cells of Ag₂O(110) on 1 of PbZrO₃(100), with [1-11] along [001], in 96.7 Å² and 266 atoms; the film is strained by +1.9% and +0.0% in the plane and −1.9% along its normal", "values": {"valence_offset_eV": 0.18, "conduction_offset_eV": -2.33, "work_of_separation_J_per_m2": 1.36, "shortest_distance_across_A": 2.11, "interface_dipole_eV": -0.02, "alignment": "straddling (type I), with the lower conduction edge in Ag₂O and the higher valence edge in Ag₂O"}, "standard_errors": {"valence_offset_eV": 0.17, "conduction_offset_eV": 0.17, "interface_dipole_eV": 0.22, "shortest_distance_across_A": 0.02}, "definitions": {"valence_offset_eV": "The film's valence edge less the substrate's.", "conduction_offset_eV": "The film's conduction edge less the substrate's.", "work_of_separation_J_per_m2": "The energy to part the interface into two relaxed slabs, with the film still strained.", "shortest_distance_across_A": "The shortest distance between an atom of the substrate and one of the film.", "interface_dipole_eV": "How far joining raises the film's levels against the substrate's, from where a common vacuum level puts them.", "standard_errors": "Rough allowances for tied endings, a field in a slab, charge in r²SCAN's bands or a semimetal's gap on the k-mesh. They aren't statistical, and leave out the method's own error."}, "search": ["the learned potential PET-MAD, with D3's dispersion, relaxed 32 placings of 2 pairs of endings, and has a work of separation of 1.39 J/m² for this one", "PbZrO₃ ends, before relaxing and in one cell of its face, in O₂, Pb₂Zr₂ at 0.4 Å, O₆ at 1.7 Å, O₂ at 1.9 Å (the cut goes through a plane of Pb₃Zr₄O₃, and leaves it partly filled, with Pb₂Zr₂O)", "Ag₂O ends, before relaxing and in one cell of its face, in Ag, Ag₂O₂ at 1.7 Å (the cut goes through a plane of Ag₂, and leaves it partly filled, with Ag)"], "other_endings": ["in the same DFT with PbZrO₃ ending in PbO₂, PbZr₂ at 0.4 Å, O₆ at 1.7 Å, O₂ at 1.9 Å (the cut goes through a plane of Pb₂Zr₄O₂, and leaves it partly filled, with PbZr₂O₂), which ranks 0.00 J/m² behind: valence offset +0.52 eV, conduction offset −1.98 eV, dipole +0.42 eV and work of separation 1.35 J/m², with a bare ionisation energy of 5.54 eV for PbZrO₃ and O–Zr nearest across (its joined cell's furthest atom, of Ag, moved 2.25 Å; less sure, for a rearranged joined cell and a rearranged bare slab)", "another pair of endings ties with the first, in this ranking or in the potential's alone, so its values could have come first"], "bonding": "shortest distance across 2.11 Å (O–Zr, the film's atom first); contacts within 1.17 times their covalent radii and 0.7 Å of both atoms' shortest: O–Zr 2.1 per nm² at 2.11–2.13 Å, Ag–O 3.1 per nm² at 2.12–2.18 Å", "structure": {"cell_A": [[8.193, 0.0, 0.0], [0.0, 11.804, 0.0], [0.0, 0.0, 57.6]], "symbols": "O O Zr Zr Pb Pb O O O O O O O O O Pb Pb O Zr Zr Zr Zr O Pb Pb O O O O O O O O O O Pb Pb O Zr Zr Zr Zr O Pb Pb O O O O O O O O O O Pb Pb O Zr Zr Zr Zr O Pb Pb O O O O O O O O O O Pb Pb O Zr Zr Zr Zr O Pb Pb O O O O O O O O O O Pb Pb O Zr Zr Zr Zr O Pb Pb O O O O O O O O O O Pb Pb O Zr Zr Zr Zr O Pb Pb O O O O O O O O O Pb Pb Zr Zr O O Ag Ag Ag O O Ag Ag Ag Ag O O Ag Ag Ag Ag O O Ag Ag Ag Ag O O Ag Ag Ag Ag O O Ag Ag Ag Ag O O Ag Ag Ag Ag O O Ag Ag Ag Ag O O Ag Ag Ag Ag O O Ag Ag Ag Ag O O Ag Ag Ag Ag O O Ag Ag Ag Ag O O Ag Ag Ag Ag O O Ag Ag Ag Ag O O Ag Ag Ag Ag O O Ag Ag Ag Ag O O Ag Ag Ag Ag O O Ag Ag Ag Ag O O Ag Ag Ag Ag O O Ag Ag Ag Ag O O Ag Ag Ag Ag O O Ag", "substrate_atoms": 140, "positions_from_the_learned_potential_A": [[0.01, 1.43, 7.06], [4.1, 1.38, 7.12], [2.07, 1.3, 7.67], [6.13, 1.26, 7.66], [8.16, 4.05, 7.82], [4.18, 4.57, 7.88], [1.9, 2.95, 8.69], [6.3, 2.93, 8.64], [5.84, 5.67, 8.84], [2.52, 5.72, 8.86], [6.1, 11.78, 9.04], [2.06, 11.71, 8.95], [6.6, 8.8, 9.14], [1.73, 8.58, 9.37], [0.02, 4.57, 10.04], [3.66, 7.38, 10.01], [8.13, 7.49, 8.52], [4.12, 3.99, 10.26], [6.16, 10.19, 10.42], [1.99, 10.26, 10.44], [6.13, 4.52, 10.51], [2.07, 4.44, 10.48], [4.07, 9.98, 10.6], [8.17, 1.46, 10.76], [4.15, 1.39, 10.8], [8.19, 10.74, 10.87], [6.38, 2.8, 11.7], [1.81, 2.85, 11.76], [2.43, 0.03, 11.91], [5.75, 0.02, 11.93], [2.3, 5.98, 11.8], [5.98, 5.85, 11.97], [1.86, 9.05, 12.21], [6.35, 9.03, 12.17], [0.0, 1.11, 13.1], [4.1, 10.35, 13.11], [0.0, 10.28, 13.15], [4.1, 1.86, 13.24], [2.05, 7.37, 13.34], [6.14, 7.37, 13.34], [2.05, 1.47, 13.44], [6.14, 1.47, 13.44], [4.1, 7.76, 13.54], [0.0, 4.38, 13.63], [4.1, 4.45, 13.67], [0.0, 7.01, 13.68], [1.79, 3.09, 14.68], [6.41, 3.09, 14.68], [5.75, 5.9, 14.86], [2.44, 5.9, 14.86], [5.96, 0.0, 14.86], [2.23, 0.0, 14.86], [6.41, 8.72, 15.04], [1.79, 8.72, 15.04], [0.0, 4.79, 16.04], [4.1, 7.35, 16.05], [0.0, 7.42, 16.09], [4.1, 4.04, 16.18], [6.14, 10.34, 16.28], [2.05, 10.34, 16.28], [6.14, 4.43, 16.38], [2.05, 4.43, 16.38], [4.1, 9.95, 16.48], [0.0, 1.52, 16.57], [4.1, 1.45, 16.61], [0.0, 10.69, 16.63], [6.41, 2.82, 17.62], [1.79, 2.82, 17.62], [2.44, 0.0, 17.8], [5.75, 0.0, 17.8], [2.23, 5.9, 17.8], [5.96, 5.9, 17.8], [1.79, 8.99, 17.98], [6.41, 8.99, 17.98], [0.0, 1.11, 18.98], [4.1, 10.35, 18.99], [0.0, 10.28, 19.03], [4.1, 1.86, 19.12], [2.05, 7.37, 19.22], [6.14, 7.37, 19.22], [2.05, 1.47, 19.32], [6.14, 1.47, 19.32], [4.1, 7.76, 19.42], [0.0, 4.38, 19.51], [4.1, 4.45, 19.55], [0.0, 7.01, 19.57], [1.79, 3.09, 20.56], [6.41, 3.09, 20.56], [5.75, 5.9, 20.74], [2.44, 5.9, 20.74], [5.96, 0.0, 20.74], [2.23, 0.0, 20.74], [6.41, 8.72, 20.92], [1.79, 8.72, 20.92], [0.0, 4.79, 21.92], [4.1, 7.35, 21.93], [0.0, 7.42, 21.97], [4.1, 4.04, 22.06], [6.14, 10.34, 22.16], [2.05, 10.34, 22.16], [6.14, 4.43, 22.26], [2.05, 4.43, 22.26], [4.1, 9.95, 22.36], [8.15, 1.51, 22.51], [4.07, 1.47, 22.54], [0.0, 10.59, 22.5], [6.44, 2.87, 23.57], [1.76, 2.81, 23.48], [2.46, 0.03, 23.63], [5.72, 0.04, 23.63], [2.16, 5.99, 23.57], [6.13, 5.95, 23.63], [1.96, 9.05, 23.91], [6.27, 9.03, 23.92], [8.17, 1.06, 24.78], [4.09, 10.31, 24.79], [0.01, 10.13, 24.91], [4.06, 1.92, 25.05], [2.11, 7.31, 25.07], [6.15, 7.32, 25.12], [2.0, 1.47, 25.17], [6.09, 1.5, 25.23], [4.13, 7.52, 25.32], [7.97, 4.35, 25.4], [3.25, 4.17, 26.93], [0.05, 7.59, 25.32], [1.55, 2.93, 26.52], [6.67, 2.86, 26.59], [6.6, 5.87, 26.63], [1.89, 5.86, 26.59], [5.96, 11.7, 26.52], [2.21, 11.75, 26.54], [6.2, 8.61, 27.0], [2.09, 8.65, 26.98], [4.06, 7.6, 27.88], [0.07, 7.28, 27.67], [6.11, 10.42, 27.94], [2.1, 10.46, 27.95], [4.12, 9.93, 28.28], [0.02, 10.23, 28.18], [3.88, 1.18, 50.54], [6.4, 1.49, 49.67], [0.74, 11.52, 49.67], [2.77, 11.22, 49.94], [6.92, 11.34, 49.82], [6.24, 10.29, 48.22], [3.33, 0.12, 48.01], [0.71, 11.15, 46.53], [6.19, 1.32, 46.53], [5.53, 9.18, 46.61], [4.13, 1.33, 46.49], [3.44, 0.27, 44.89], [6.17, 10.1, 44.88], [6.16, 1.26, 43.25], [0.7, 11.1, 43.25], [2.75, 11.06, 43.25], [6.84, 11.13, 43.25], [6.17, 10.11, 41.61], [3.44, 0.27, 41.6], [0.7, 11.1, 39.97], [6.16, 1.26, 39.97], [5.48, 9.09, 39.97], [4.11, 1.29, 39.97], [3.44, 0.27, 38.33], [6.17, 10.1, 38.33], [6.16, 1.26, 36.69], [0.7, 11.1, 36.69], [2.75, 11.06, 36.69], [6.84, 11.13, 36.69], [6.17, 10.11, 35.05], [3.44, 0.27, 35.05], [0.68, 11.16, 33.39], [6.07, 1.23, 33.3], [5.61, 9.21, 33.29], [4.0, 1.11, 33.23], [3.1, 0.42, 31.47], [5.83, 10.37, 31.56], [5.69, 1.66, 29.99], [0.07, 0.2, 30.27], [2.11, 11.28, 29.88], [6.13, 11.43, 29.8], [8.16, 9.23, 30.18], [6.61, 5.11, 50.54], [0.94, 5.43, 49.67], [3.47, 3.65, 49.67], [5.51, 3.35, 49.94], [1.45, 3.47, 49.82], [0.78, 2.42, 48.22], [6.06, 4.05, 48.01], [3.44, 3.28, 46.53], [0.73, 5.25, 46.53], [0.07, 1.31, 46.61], [6.86, 5.26, 46.49], [6.17, 4.21, 44.89], [0.71, 2.23, 44.88], [0.7, 5.19, 43.25], [3.43, 3.23, 43.25], [5.48, 3.19, 43.25], [1.38, 3.26, 43.25], [0.7, 2.24, 41.61], [6.17, 4.2, 41.6], [3.43, 3.23, 39.97], [0.7, 5.19, 39.97], [0.02, 1.23, 39.97], [6.84, 5.23, 39.97], [6.17, 4.21, 38.33], [0.71, 2.23, 38.33], [0.7, 5.19, 36.69], [3.43, 3.23, 36.69], [5.48, 3.19, 36.69], [1.38, 3.26, 36.69], [0.7, 2.24, 35.05], [6.17, 4.2, 35.05], [3.42, 3.09, 33.36], [0.71, 5.06, 33.5], [8.13, 1.3, 33.39], [6.84, 5.24, 33.43], [5.95, 4.38, 31.76], [0.61, 2.42, 31.78], [0.36, 5.08, 30.31], [3.13, 3.43, 30.06], [5.18, 3.67, 29.97], [1.09, 3.17, 29.91], [7.98, 2.61, 28.28], [1.15, 9.05, 50.54], [3.67, 9.36, 49.67], [6.2, 7.58, 49.67], [0.04, 7.28, 49.94], [4.18, 7.41, 49.82], [3.51, 6.36, 48.22], [0.6, 7.99, 48.01], [6.18, 7.22, 46.53], [3.46, 9.19, 46.53], [2.8, 5.25, 46.61], [1.39, 9.2, 46.49], [0.7, 8.14, 44.89], [3.44, 6.17, 44.88], [3.43, 9.13, 43.25], [6.16, 7.16, 43.25], [0.02, 7.13, 43.25], [4.11, 7.2, 43.25], [3.44, 6.18, 41.61], [0.71, 8.14, 41.6], [6.16, 7.16, 39.97], [3.43, 9.13, 39.97], [2.75, 5.16, 39.97], [1.38, 9.16, 39.97], [0.7, 8.14, 38.33], [3.44, 6.17, 38.33], [3.43, 9.13, 36.69], [6.16, 7.16, 36.69], [0.02, 7.13, 36.69], [4.11, 7.2, 36.69], [3.44, 6.18, 35.05], [0.71, 8.14, 35.05], [6.21, 7.23, 33.53], [3.55, 9.21, 33.57], [2.78, 5.05, 33.45], [1.49, 9.27, 33.52], [0.77, 7.74, 32.25], [3.27, 6.22, 31.81], [2.94, 9.42, 30.78], [5.83, 7.24, 30.6], [7.9, 7.02, 30.6], [3.79, 7.51, 30.32], [6.04, 4.79, 28.37]], "relaxed_positions_A": [[0.01, 1.43, 7.06], [4.1, 1.38, 7.12], [2.07, 1.3, 7.67], [6.13, 1.26, 7.66], [8.16, 4.05, 7.82], [4.18, 4.57, 7.88], [1.9, 2.95, 8.69], [6.3, 2.93, 8.64], [5.84, 5.67, 8.84], [2.52, 5.72, 8.86], [6.1, 11.78, 9.04], [2.06, 11.71, 8.95], [6.6, 8.8, 9.14], [1.73, 8.58, 9.37], [0.02, 4.57, 10.04], [3.66, 7.38, 10.01], [8.13, 7.49, 8.52], [4.12, 3.99, 10.26], [6.16, 10.19, 10.42], [1.99, 10.26, 10.44], [6.13, 4.52, 10.51], [2.07, 4.44, 10.48], [4.07, 9.98, 10.6], [8.17, 1.46, 10.76], [4.15, 1.39, 10.8], [8.19, 10.74, 10.87], [6.38, 2.8, 11.7], [1.81, 2.85, 11.76], [2.43, 0.03, 11.91], [5.75, 0.02, 11.93], [2.3, 5.98, 11.8], [5.98, 5.85, 11.97], [1.86, 9.05, 12.21], [6.35, 9.03, 12.17], [0.0, 1.11, 13.1], [4.1, 10.35, 13.11], [0.0, 10.28, 13.15], [4.1, 1.86, 13.24], [2.05, 7.37, 13.34], [6.14, 7.37, 13.34], [2.05, 1.47, 13.44], [6.14, 1.47, 13.44], [4.1, 7.76, 13.54], [0.0, 4.38, 13.63], [4.1, 4.45, 13.67], [0.0, 7.01, 13.68], [1.79, 3.09, 14.68], [6.41, 3.09, 14.68], [5.75, 5.9, 14.86], [2.44, 5.9, 14.86], [5.96, 0.0, 14.86], [2.23, 0.0, 14.86], [6.41, 8.72, 15.04], [1.79, 8.72, 15.04], [0.0, 4.79, 16.04], [4.1, 7.35, 16.05], [0.0, 7.42, 16.09], [4.1, 4.04, 16.18], [6.14, 10.34, 16.28], [2.05, 10.34, 16.28], [6.14, 4.43, 16.38], [2.05, 4.43, 16.38], [4.1, 9.95, 16.48], [0.0, 1.52, 16.57], [4.1, 1.45, 16.61], [0.0, 10.69, 16.63], [6.41, 2.82, 17.62], [1.79, 2.82, 17.62], [2.44, 0.0, 17.8], [5.75, 0.0, 17.8], [2.23, 5.9, 17.8], [5.96, 5.9, 17.8], [1.79, 8.99, 17.98], [6.41, 8.99, 17.98], [0.0, 1.11, 18.98], [4.1, 10.35, 18.99], [0.0, 10.28, 19.03], [4.1, 1.86, 19.12], [2.05, 7.37, 19.22], [6.14, 7.37, 19.22], [2.05, 1.47, 19.32], [6.14, 1.47, 19.32], [4.1, 7.76, 19.42], [0.0, 4.38, 19.51], [4.1, 4.45, 19.55], [0.0, 7.01, 19.57], [1.79, 3.09, 20.56], [6.41, 3.09, 20.56], [5.75, 5.9, 20.74], [2.44, 5.9, 20.74], [5.96, 0.0, 20.74], [2.23, 0.0, 20.74], [6.41, 8.72, 20.92], [1.79, 8.72, 20.92], [0.0, 4.79, 21.92], [4.1, 7.35, 21.93], [0.0, 7.42, 21.97], [4.1, 4.04, 22.06], [6.14, 10.34, 22.16], [2.05, 10.34, 22.16], [6.14, 4.43, 22.26], [2.05, 4.43, 22.26], [4.1, 9.95, 22.36], [8.16, 1.52, 22.49], [4.07, 1.46, 22.49], [-0.0, 10.59, 22.55], [6.46, 2.87, 23.57], [1.74, 2.81, 23.49], [2.49, 0.03, 23.64], [5.69, 0.05, 23.64], [2.17, 5.98, 23.6], [6.12, 5.95, 23.65], [1.96, 9.05, 23.93], [6.26, 9.03, 23.95], [8.17, 1.04, 24.79], [4.11, 10.34, 24.79], [-0.0, 10.17, 24.92], [4.05, 1.99, 25.07], [2.1, 7.32, 25.06], [6.15, 7.32, 25.13], [1.99, 1.46, 25.16], [6.08, 1.52, 25.22], [4.13, 7.45, 25.41], [8.01, 4.33, 25.38], [3.33, 4.18, 26.68], [0.05, 7.59, 25.36], [1.58, 2.94, 26.53], [6.7, 2.84, 26.6], [6.63, 5.84, 26.63], [1.85, 5.85, 26.57], [5.92, 11.7, 26.49], [2.25, 11.74, 26.51], [6.18, 8.6, 27.04], [2.07, 8.65, 27.01], [4.06, 7.61, 27.88], [0.11, 7.17, 27.65], [6.09, 10.43, 27.92], [2.1, 10.46, 27.93], [4.11, 9.92, 28.31], [0.01, 10.31, 28.2], [3.91, 1.18, 50.52], [6.43, 1.5, 49.65], [0.77, 11.52, 49.65], [2.8, 11.22, 49.92], [6.94, 11.35, 49.81], [6.27, 10.3, 48.2], [3.35, 0.12, 47.99], [0.74, 11.16, 46.51], [6.22, 1.32, 46.51], [5.56, 9.19, 46.59], [4.15, 1.33, 46.48], [3.46, 0.28, 44.87], [6.2, 10.11, 44.87], [6.19, 1.26, 43.23], [0.73, 11.1, 43.23], [2.78, 11.07, 43.23], [6.87, 11.14, 43.23], [6.19, 10.12, 41.59], [3.46, 0.27, 41.59], [0.73, 11.1, 39.95], [6.19, 1.26, 39.95], [5.51, 9.1, 39.95], [4.14, 1.3, 39.95], [3.46, 0.28, 38.31], [6.2, 10.11, 38.31], [6.19, 1.26, 36.67], [0.73, 11.1, 36.67], [2.78, 11.07, 36.67], [6.87, 11.14, 36.67], [6.19, 10.12, 35.03], [3.46, 0.27, 35.03], [0.73, 11.15, 33.42], [6.07, 1.2, 33.29], [5.68, 9.17, 33.29], [4.02, 1.09, 33.2], [3.09, 0.4, 31.46], [5.87, 10.32, 31.57], [5.68, 1.62, 29.97], [0.05, 0.18, 30.25], [2.11, 11.25, 29.89], [6.1, 11.4, 29.81], [8.13, 9.11, 30.02], [6.64, 5.12, 50.52], [0.96, 5.43, 49.65], [3.5, 3.65, 49.65], [5.53, 3.35, 49.92], [1.48, 3.48, 49.81], [0.81, 2.43, 48.2], [6.09, 4.06, 47.99], [3.47, 3.29, 46.51], [0.76, 5.26, 46.51], [0.1, 1.32, 46.59], [6.88, 5.27, 46.48], [6.19, 4.21, 44.87], [0.73, 2.24, 44.87], [0.73, 5.2, 43.23], [3.46, 3.23, 43.23], [5.51, 3.2, 43.23], [1.41, 3.27, 43.23], [0.73, 2.25, 41.59], [6.2, 4.21, 41.59], [3.46, 3.23, 39.95], [0.73, 5.2, 39.95], [0.05, 1.23, 39.95], [6.87, 5.23, 39.95], [6.19, 4.21, 38.31], [0.73, 2.24, 38.31], [0.73, 5.2, 36.67], [3.46, 3.23, 36.67], [5.51, 3.2, 36.67], [1.41, 3.27, 36.67], [0.73, 2.25, 35.03], [6.2, 4.21, 35.03], [3.44, 3.07, 33.35], [0.71, 5.05, 33.47], [8.13, 1.26, 33.41], [6.84, 5.19, 33.38], [5.93, 4.32, 31.73], [0.58, 2.38, 31.8], [0.35, 5.04, 30.35], [3.12, 3.39, 30.06], [5.16, 3.62, 29.94], [1.08, 3.14, 29.94], [7.99, 2.62, 28.29], [1.18, 9.05, 50.52], [3.69, 9.37, 49.65], [6.23, 7.59, 49.65], [0.07, 7.29, 49.92], [4.21, 7.41, 49.81], [3.54, 6.36, 48.2], [0.62, 7.99, 47.99], [6.2, 7.22, 46.51], [3.49, 9.19, 46.51], [2.83, 5.25, 46.59], [1.42, 9.2, 46.48], [0.73, 8.15, 44.87], [3.46, 6.17, 44.87], [3.46, 9.13, 43.23], [6.19, 7.17, 43.23], [0.05, 7.13, 43.23], [4.14, 7.2, 43.23], [3.46, 6.18, 41.59], [0.73, 8.14, 41.59], [6.19, 7.17, 39.95], [3.46, 9.13, 39.95], [2.78, 5.17, 39.95], [1.41, 9.17, 39.95], [0.73, 8.15, 38.31], [3.46, 6.17, 38.31], [3.46, 9.13, 36.67], [6.19, 7.17, 36.67], [0.05, 7.13, 36.67], [4.14, 7.2, 36.67], [3.46, 6.18, 35.03], [0.73, 8.14, 35.03], [6.23, 7.18, 33.55], [3.62, 9.2, 33.55], [2.79, 5.01, 33.48], [1.56, 9.27, 33.52], [0.74, 7.83, 32.23], [3.29, 6.22, 31.87], [2.95, 9.41, 30.76], [5.83, 7.22, 30.65], [7.9, 6.98, 30.65], [3.8, 7.51, 30.38], [5.97, 4.76, 28.33]], "largest_force_eV_per_A": 0.078}, "notes_on_the_results": {"warnings": ["PbZrO₃'s bare levels, and so the dipole, are those of its partly filled plane, and may be far from a real surface's. So may the line-up, where the crystals hardly bond.", "Ag₂O's bare levels, and so the dipole, are those of its partly filled plane, and may be far from a real surface's. So may the line-up, where the crystals hardly bond.", "The joined cell has rearranged, moving an atom of Pb in PbZrO₃ by 1.5 Å and an atom of Ag in Ag₂O by 4.4 Å, and another search could end elsewhere.", "Alone, the slab of Ag₂O has rearranged, moving an atom of Ag by 1.9 Å, much as in the joined cell. Its bare levels are that slab's, and the work is measured against it."]}, "run_times": ["structure search with the learned potential PET-MAD and D3 (266 atoms): 943 s on 16 vCPUs (AMD EPYC).", "r²SCAN+rVV10 potentials and edges of a bulk crystal in our DFT code, 2 runs (6 to 40 atoms): 4 to 16 s each on 16 vCPUs (AMD EPYC, Intel Xeon).", "HSE06 band edges of a bulk crystal in our DFT code (40 atoms): 50 s on 60 vCPUs (AMD EPYC).", "HSE06 band edges of a bulk crystal in our DFT code (6 atoms): 6 s on 16 vCPUs (AMD EPYC).", "r²SCAN+rVV10 relaxation of a slab in our DFT code, 5 runs (126 to 266 atoms): 137 to 3,186 s each on 16 vCPUs (Intel Xeon).", "r²SCAN+rVV10 single point of a slab in our DFT code, 2 runs (266 atoms): 378 to 527 s each on 60 vCPUs (Intel Xeon).", "r²SCAN+rVV10 single point of a slab in our DFT code, 3 runs (126 to 140 atoms): 123 to 201 s each on 16 vCPUs (Intel Xeon)."]}